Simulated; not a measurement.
{"title": "Pt dissolved in ordered TiAlN₂", "series": ["Guests in ordered TiAlN₂, between the sites", "Guests in ordered TiAlN₂, on the Al site", "Guests in ordered TiAlN₂, on the N site", "Guests in ordered TiAlN₂, on the Ti site", "Pt in conducting nitrides, between the sites", "Pt in conducting nitrides, on a metal's site", "Pt in conducting nitrides, on a non-metal's site"], "method": "Plane-wave PAW DFT in our DFT code, in a neutral periodic cell of the ideal crystal, of fixed size, at 0 K, with no zero-point energy or spin–orbit coupling. The learned potential PET-OMat-S 1.0 proposed starting structures, and gives none of the values. r²SCAN relaxed them with quicker settings: a 2×2×2 k-mesh, a smearing of 0.2 eV, coarser grids, larger cores for a host's late metals, and plane waves that fade out around 390 eV. r²SCAN's energies are single points at those structures, on a 6×6×6 mesh (interpolated from a coarser one) with that cutoff at 570 eV and a search for lower electronic and magnetic states, and are extrapolated from a smearing of 0.1 eV to none. PBEsol, RPBE and optB86b-vdW gave single points on the coarse mesh, with spin only where r²SCAN has moments and with those structures stretched to each one's own lattice, and take r²SCAN's correction for the mesh.", "definitions": "A solution energy is that of putting one guest atom in the crystal, and is positive where that costs energy. The guest comes from face-centred cubic Pt. A removed host atom joins its own pure element (hexagonal close-packed Ti; face-centred cubic Al; N₂ gas), so energies for different sites aren't for one equilibrium. A relaxation volume is by how much the defect would swell the crystal at a fixed shape (which the bulk modulus also assumes), from the cell's pressure. The strain energy is roughly what that swelling would take off the solution energy, and hasn't been taken off.", "known_errors": "These solution energies haven't been checked against measurements. In tests, a final mesh 1.6 times as dense moved 9 solution energies by 0.03 eV on average (0.9% of their size, and 0.06 eV at most). Cells of twice the size moved 15 solution energies by 0.05 eV on average (1.4% of their size, and 0.19 eV at most). VASP in our DFT code's place moved 9 solution energies by 0.01 eV on average (0.3% of their size, and 0.03 eV at most).", "host": {"name": "ordered TiAlN₂", "structure": "rock salt with its two metals in the γ-LiFeO₂ order, as a model of the random alloy", "space_group": "I4_1/amd (141)", "r²SCAN lattice constants, Å": [4.155, 4.155, 8.316], "r²SCAN bulk modulus, GPa": 278, "supercell": "128 sites, at least 11.75 Å from their images", "formation energy, eV per atom": {"r²SCAN": -1.56, "PBEsol": -1.51, "RPBE": -1.14, "optB86b-vdW": -1.54}, "r²SCAN mean Bader charges, e": {"Ti": 1.84, "Al": 2.54, "N": -2.19}}, "sites": {"on the Ti site": {"solution energy, eV": {"against pure Ti": {"r²SCAN": 6.89, "PBEsol": 6.79, "RPBE": 6.38, "optB86b-vdW": 6.76}}, "agreement": "r²SCAN, PBEsol, RPBE and optB86b-vdW put it from 6.38 to 6.89 eV, a spread of 7% of r²SCAN's value.", "in r²SCAN": {"guest's nearest atoms' distances, Å": {"N": [2.09, 2.09, 2.09, 2.09, 2.46, 2.46]}, "guest's Bader charge, e": 0.59, "guest's Bader volume, Å³": 13.7, "guest's moment, μB": 0.0, "relaxation volume, Å³": 5.2, "those distances in the perfect crystal, Å": {"N": [2.08, 2.08, 2.08, 2.08, 2.18, 2.18]}, "guest's distance from the site, Å": 0.0, "largest move of a host atom, Å": 0.28, "strain energy of the fixed cell, eV": 0.02, "atoms around the guest (x y z from it, Å)": "N -2.08 0.00 0.10; N 0.00 -2.08 -0.10; N 0.00 2.08 -0.10; N 2.08 0.00 0.10; N 0.00 0.00 -2.46; N 0.00 0.00 2.46; Ti 0.00 -2.01 2.13; Al -2.07 -2.07 0.00; Ti 0.00 2.02 2.13; Al -2.07 2.07 0.00; Ti -2.01 0.00 -2.13; Al 2.07 -2.07 0.00; Al 2.07 2.07 0.00; Ti 2.02 0.00 -2.13; Al -2.06 0.00 2.12; Al 0.00 -2.06 -2.12; Al 2.06 0.00 2.12; Al 0.00 2.06 -2.12"}}, "on the Al site": {"solution energy, eV": {"against pure Al": {"r²SCAN": 5.84, "PBEsol": 5.9, "RPBE": 5.32, "optB86b-vdW": 5.82}}, "agreement": "r²SCAN, PBEsol, RPBE and optB86b-vdW put it from 5.32 to 5.90 eV, a spread of 10% of r²SCAN's value.", "in r²SCAN": {"guest's nearest atoms' distances, Å": {"N": [1.96, 2.01, 2.43, 2.43], "Al": [2.38]}, "guest's Bader charge, e": -0.16, "guest's Bader volume, Å³": 15.6, "guest's moment, μB": 0.0, "relaxation volume, Å³": 12.1, "those distances in the perfect crystal, Å": {"N": [1.98, 1.98, 2.08, 2.08, 2.08, 2.08]}, "guest's distance from the site, Å": 0.76, "largest move of a host atom, Å": 0.45, "strain energy of the fixed cell, eV": 0.11, "atoms around the guest (x y z from it, Å)": "N 0.00 1.87 -0.61; N 0.00 -0.94 1.78; Al 0.00 1.69 1.68; N -2.26 -0.63 -0.60; N 2.27 -0.63 -0.60; Ti -2.09 1.47 -0.47; Ti 2.09 1.47 -0.47; Ti 2.04 -0.61 1.55; Ti -2.04 -0.61 1.55; N 0.00 -0.63 -2.63; Ti 0.00 1.41 -2.50; N 0.00 -2.86 -0.39; N -2.08 1.51 1.71; N 2.08 1.51 1.71; Al 0.00 -2.79 1.58; Al -2.04 -0.61 -2.53; Al 2.04 -0.61 -2.53; Ti -2.03 -2.64 -0.47; Ti 2.03 -2.64 -0.47"}}, "on the N site": {"solution energy, eV": {"against pure N": {"r²SCAN": 8.51, "PBEsol": 8.19, "RPBE": 7.18, "optB86b-vdW": 8.11}}, "agreement": "r²SCAN, PBEsol, RPBE and optB86b-vdW put it from 7.18 to 8.51 eV, a spread of 16% of r²SCAN's value.", "in r²SCAN": {"guest's nearest atoms' distances, Å": {"Al": [2.25, 2.26, 2.43], "Ti": [2.31, 2.31, 2.42], "N": [2.71, 2.85, 2.87, 2.87]}, "guest's Bader charge, e": -1.69, "guest's Bader volume, Å³": 19.6, "guest's moment, μB": 0.0, "relaxation volume, Å³": 18.3, "those distances in the perfect crystal, Å": {"Al": [1.98, 2.08, 2.08], "Ti": [2.08, 2.08, 2.18]}, "guest's distance from the site, Å": 0.2, "largest move of a host atom, Å": 0.38, "strain energy of the fixed cell, eV": 0.25, "atoms around the guest (x y z from it, Å)": "Al 0.00 -2.25 -0.14; Al 0.00 0.36 2.23; Ti -2.30 0.24 -0.07; Ti 2.30 0.24 -0.07; Ti 0.00 0.28 -2.41; Al 0.00 2.43 -0.11; N 0.00 -1.96 1.88; N 0.00 -1.91 -2.11; N 2.13 -1.91 -0.20; N -2.13 -1.91 -0.20; N 2.12 0.22 2.12; N -2.12 0.22 2.12; N 0.00 2.33 1.91; N 2.08 0.21 -2.29; N -2.08 0.21 -2.29; N 0.00 2.31 -2.11; N 2.12 2.30 -0.20; N -2.12 2.30 -0.20; Ti 2.05 -1.86 1.97; Ti -2.05 -1.86 1.97"}}, "added, as an interstitial": {"solution energy, eV": {"r²SCAN": 9.55, "PBEsol": 9.42, "RPBE": 8.73, "optB86b-vdW": 9.26}, "agreement": "r²SCAN, PBEsol, RPBE and optB86b-vdW put it from 8.73 to 9.55 eV, a spread of 9% of r²SCAN's value.", "in r²SCAN": {"form": "The guest lies off the sites, 1.46 Å from the nearest.", "guest's nearest atoms' distances, Å": {"N": [1.95, 1.95, 2.4, 2.41], "Al": [2.19, 2.19], "Ti": [2.42, 2.42]}, "guest's Bader charge, e": -0.71, "guest's Bader volume, Å³": 16.1, "guest's moment, μB": 0.0, "relaxation volume, Å³": 29.0, "atoms around the guest (x y z from it, Å)": "N 1.43 -0.38 -1.27; N -1.43 -0.38 1.27; Al 1.49 -0.75 1.42; Al -1.49 -0.75 -1.42; N 1.08 1.79 1.19; N -1.08 1.79 -1.19; Ti 1.14 1.77 -1.19; Ti -1.14 1.77 1.19; Ti 1.03 -2.40 -1.01; Ti -1.03 -2.40 1.01; N -1.11 -2.58 -1.21; N 1.11 -2.58 1.21; N 1.05 -0.42 3.14; N -1.05 -0.42 -3.14; N 3.23 -0.43 0.96; N -3.23 -0.43 -0.96; Ti 1.08 -0.41 -3.20; Ti -1.08 -0.41 3.20; Al 3.25 -0.42 -1.05; Al -3.25 -0.42 1.05", "strain energy of the fixed cell, eV": 0.64}}}, "run_times": ["r²SCAN relaxation of the perfect supercell, in our DFT code (128 atoms): 61 s on 16 vCPUs (AMD EPYC).", "r²SCAN single points at the full cutoff, on the fine mesh with a search for lower electronic states, and on the coarse mesh, in our DFT code, 7 runs (128 to 129 atoms): 1,193 to 4,182 s each on 16 vCPUs (AMD EPYC, Intel Xeon).", "single points in PBEsol, RPBE, optB86b-vdW, in our DFT code, 5 runs (128 to 129 atoms): 119 to 1,479 s each on 8 vCPUs (AMD EPYC, Intel Xeon).", "relaxations of a reference crystal or molecule in each functional, in our DFT code, 10 runs (1 to 8 atoms): 6 to 370 s each on 8 vCPUs (AMD EPYC, Intel Xeon).", "a search for single sites' forms with the learned potential PET-OMat-S 1.0, which only proposes structures, 3 runs (128 atoms): 74 to 141 s each on 4 vCPUs (AMD EPYC).", "r²SCAN relaxations of one site, in our DFT code, 3 runs (128 atoms): 68 to 246 s each on 8 vCPUs (AMD EPYC, Intel Xeon).", "a search for forms and paths with the learned potential PET-OMat-S 1.0, which only proposes structures, 2 runs (129 atoms): 1,373 to 1,384 s each on 8 vCPUs (AMD EPYC).", "a stretch of the search for the lowest path, which is many r²SCAN relaxations and elastic bands, in our DFT code (129 atoms): 1,947 s on 16 vCPUs (Intel Xeon)."]}